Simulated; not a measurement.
{"material": "P6₃/mmc MoS₂(0001) on P-3m1 ZrS₂(0001)", "family": "junctions of semiconductors and insulators", "design": {"substrate": "ZrS2", "film": "MoS2", "fit": 1}, "method": "One abrupt interface between two stoichiometric slabs in vacuum, at 0 K, with the film strained to the substrate. Indices are on the axes of each space group's standard setting. Each crystal was relaxed beforehand in r²SCAN+rVV10 in VASP. The learned potential PET-MAD ranked its faces and endings, and with D3 chose the arrangement, and but for magnetic metals and some other magnets set the film's thinning and inner displacements and each slab's far face, which DFT holds as they are. r²SCAN+rVV10 in our DFT code (PAW, 480 eV, dipole correction) relaxed up to 6 Å on each side of the interface, and the same atoms of each slab alone, for up to three pairs of endings. The values are those of the pair with the highest work of separation less the cost of its two cuts, which is the potential's less what the bare slabs gain in DFT. Band edges are those of the unstrained bulk crystals in HSE06, plus any spin–orbit shift from r²SCAN in VASP, lined up by the atoms' potentials in each slab's middle, and followed to the interface along any field there.", "check_against_measurements": {"summary": "The valence offsets were compared with published measurements on 103 pairs, whatever face was measured, and the conduction offsets on 40, many of them derived from measured gaps. They were 0.91 and 0.93 eV off (root mean square). Half of the valence offsets were within 0.38 eV, but 19 missed by over 1 eV, and the worst by 3.9 eV. Sorted afterwards, those with a face that is said to be made neutral by a partly filled plane, or with a warning of a field, did no better than predicting no change, and those with a gap of over 6 eV were about 1.2 eV off. The work and the dipole are unchecked. About a fifth of the library was added after this comparison: most of its magnets, ordered alloys and semimetals, every crystal of over 24 atoms, and those with Pr, Nd or a noble gas.", "properties": {"valence offset": {"bar": "missed, with a mean error in a change of 0.92 eV, against a bar of 0.35 and 1.76 for predicting no change", "least_change_taken_as_resolved": "0.95 eV"}, "conduction offset": {"bar": "missed, with a mean error in a change of 0.70 eV, against a bar of 0.35 and 1.42 for predicting no change", "least_change_taken_as_resolved": "0.95 eV"}}}, "warnings": ["Nothing tests how far the two crystals would react in time, or whether this interface could be grown. Other faces, endings or oxygen contents can give very different values."], "substrate": {"formula": "ZrS2", "space_group": "P-3m1", "lattice_lengths_A": [3.678, 3.678, 5.856], "face": "(0001)", "cells_in_the_ending": 1, "outer_planes_before_relaxing": "S, Zr at 1.4 Å, S at 2.9 Å", "on_the_relaxed_bare_face": "each element's outermost atom lies at a depth of 0.0 Å for S and 1.4 Å for Zr", "hse06_gap_eV": 1.67, "r2scan_rvv10_gap_without_spin_orbit_coupling_eV": 1.17, "spin_orbit_coupling_included": true, "bare_ionisation_energy_eV": 6.84, "bare_electron_affinity_eV": 5.17}, "film": {"formula": "MoS2", "space_group": "P6_3/mmc", "lattice_lengths_A": [3.175, 3.175, 12.402], "face": "(0001)", "cells_in_the_ending": 1, "outer_planes_before_relaxing": "S, Mo at 1.6 Å", "on_the_relaxed_bare_face": "each element's outermost atom lies at a depth of 0.0 Å for S and 1.6 Å for Mo", "note": "The lattice lengths are the unstrained crystal's, and the bare levels the strained film's.", "hse06_gap_eV": 1.45, "r2scan_rvv10_gap_without_spin_orbit_coupling_eV": 1.01, "spin_orbit_coupling_included": true, "bare_ionisation_energy_eV": 5.75, "bare_electron_affinity_eV": 4.3}, "fit": "4 cells of MoS₂(0001) on 3 of ZrS₂(0001), with [2-1-10] along [1-100], in 35.1 Å² and 84 atoms; the film is strained by +0.3% and +0.3% in the plane and +0.4% along its normal", "values": {"valence_offset_eV": 1.04, "conduction_offset_eV": 0.81, "work_of_separation_J_per_m2": 0.29, "shortest_distance_across_A": 3.36, "interface_dipole_eV": -0.06, "alignment": "staggered (type II), with the lower conduction edge in ZrS₂ and the higher valence edge in MoS₂"}, "standard_errors": {}, "definitions": {"valence_offset_eV": "The film's valence edge less the substrate's.", "conduction_offset_eV": "The film's conduction edge less the substrate's.", "work_of_separation_J_per_m2": "The energy to part the interface into two relaxed slabs, with the film still strained.", "shortest_distance_across_A": "The shortest distance between an atom of the substrate and one of the film.", "interface_dipole_eV": "How far joining raises the film's levels against the substrate's, from where a common vacuum level puts them."}, "search": ["the learned potential PET-MAD, with D3's dispersion, relaxed 32 placings, and has a work of separation of 0.35 J/m² for this one", "ZrS₂ ends, before relaxing and in one cell of its face, in S, Zr at 1.4 Å, S at 2.9 Å", "MoS₂ ends, before relaxing and in one cell of its face, in S, Mo at 1.6 Å"], "other_endings": [], "bonding": "shortest distance across 3.36 Å (S–S, the film's atom first); contacts within 1.17 times their covalent radii and 0.7 Å of both atoms' shortest: none", "structure": {"cell_A": [[0.0, 6.37, 0.0], [-5.517, -3.185, 0.0], [0.0, 0.0, 60.48]], "symbols": "S Zr S S Zr S S Zr S S Zr S S Zr S S Zr S S Zr S S Zr S S Zr S S Zr S S Zr S S Zr S S Mo S S Mo S S Mo S S Mo S S Mo S S Mo S S Mo S S Mo S S Mo S S Mo S S Mo S S Mo S S Mo S S Mo S S Mo S S Mo S", "substrate_atoms": 36, "positions_from_the_learned_potential_A": [[-1.84, 1.05, 7.64], [-3.68, -0.01, 9.08], [-3.68, 2.12, 10.51], [-1.84, 1.06, 13.43], [-3.68, -0.0, 14.87], [-3.68, 2.12, 16.31], [-1.84, 1.06, 19.29], [-3.68, -0.0, 20.73], [-3.68, 2.12, 22.17], [-1.84, 1.09, 25.1], [-3.68, 0.03, 26.53], [-3.68, 2.15, 27.99], [-3.68, 4.24, 7.64], [-0.0, 6.36, 9.08], [-0.0, 2.12, 10.51], [-3.68, -2.12, 13.43], [0.0, 0.0, 14.87], [0.0, 2.12, 16.31], [-3.68, -2.12, 19.29], [0.0, 0.0, 20.73], [0.0, 2.12, 22.17], [-3.68, -2.1, 25.11], [-0.0, 0.03, 26.54], [-0.0, 2.15, 27.98], [-0.0, 4.24, 7.64], [-1.84, 3.17, 9.08], [-1.84, 5.3, 10.51], [0.0, 4.25, 13.43], [-1.84, 3.19, 14.87], [-1.84, 5.31, 16.31], [0.0, 4.25, 19.29], [-1.84, 3.19, 20.73], [-1.84, 5.31, 22.17], [-0.0, 4.27, 25.11], [-1.84, 3.21, 26.54], [-1.84, -1.02, 27.97], [-1.02, -0.22, 52.84], [-1.94, 1.37, 51.29], [-1.02, -0.22, 49.74], [-1.94, 1.37, 46.69], [-1.02, -0.22, 45.13], [-1.94, 1.37, 43.58], [-1.02, -0.22, 40.46], [-1.93, 1.37, 38.91], [-1.02, -0.22, 37.35], [-1.94, 1.37, 34.31], [-1.02, -0.23, 32.76], [-1.93, 1.37, 31.2], [-1.02, 2.96, 52.84], [-1.94, 4.55, 51.29], [-1.02, 2.97, 49.74], [-1.94, 4.56, 46.69], [-1.02, 2.96, 45.13], [-1.94, 4.55, 43.58], [-1.02, 2.96, 40.46], [-1.93, 4.56, 38.91], [-1.02, 2.97, 37.35], [-1.94, 4.55, 34.31], [-1.02, 2.96, 32.76], [-1.94, 4.54, 31.21], [-3.77, -1.81, 52.84], [-4.69, -0.22, 51.29], [-3.78, -1.81, 49.74], [-4.7, -0.22, 46.69], [-3.78, -1.81, 45.13], [-4.7, -0.22, 43.58], [-3.77, -1.81, 40.46], [-4.69, -0.22, 38.91], [-3.77, -1.81, 37.35], [-4.69, -0.22, 34.31], [-3.78, -1.82, 32.76], [-4.69, -0.22, 31.21], [-3.77, 1.37, 52.84], [-4.69, 2.96, 51.29], [-3.78, 1.37, 49.74], [-4.7, 2.96, 46.69], [-3.78, 1.37, 45.13], [-4.7, 2.96, 43.58], [-3.77, 1.37, 40.46], [-4.69, 2.96, 38.91], [-3.77, 1.37, 37.35], [-4.7, 2.96, 34.32], [-3.77, 1.37, 32.76], [-4.7, 2.96, 31.2]], "relaxed_positions_A": [[-1.84, 1.05, 7.64], [-3.68, -0.01, 9.08], [-3.68, 2.12, 10.51], [-1.84, 1.06, 13.43], [-3.68, 0.0, 14.87], [-3.68, 2.12, 16.31], [-1.84, 1.06, 19.29], [-3.68, 0.0, 20.73], [-3.68, 2.12, 22.17], [-1.84, 1.09, 25.1], [-3.68, 0.02, 26.54], [-3.67, 2.14, 27.98], [-3.68, 4.24, 7.64], [-0.0, 6.36, 9.08], [-0.0, 2.12, 10.51], [-3.68, -2.12, 13.43], [0.0, 0.0, 14.87], [0.0, 2.12, 16.31], [-3.68, -2.12, 19.29], [0.0, 0.0, 20.73], [0.0, 2.12, 22.17], [-3.68, -2.1, 25.1], [-0.0, 0.02, 26.54], [-0.0, 2.14, 27.98], [-0.0, 4.24, 7.64], [-1.84, 3.17, 9.08], [-1.84, 5.3, 10.51], [0.0, 4.25, 13.43], [-1.84, 3.19, 14.87], [-1.84, 5.31, 16.31], [0.0, 4.25, 19.29], [-1.84, 3.19, 20.73], [-1.84, 5.31, 22.17], [-0.0, 4.27, 25.1], [-1.84, 3.21, 26.55], [-1.84, -1.03, 27.97], [-1.02, -0.23, 52.91], [-1.94, 1.37, 51.36], [-1.02, -0.22, 49.81], [-1.94, 1.37, 46.76], [-1.02, -0.23, 45.2], [-1.94, 1.37, 43.65], [-1.02, -0.22, 40.53], [-1.94, 1.37, 38.98], [-1.02, -0.22, 37.42], [-1.93, 1.37, 34.33], [-1.02, -0.23, 32.78], [-1.93, 1.37, 31.22], [-1.02, 2.96, 52.91], [-1.94, 4.55, 51.36], [-1.02, 2.96, 49.81], [-1.94, 4.55, 46.76], [-1.02, 2.96, 45.2], [-1.94, 4.55, 43.65], [-1.02, 2.96, 40.53], [-1.94, 4.55, 38.98], [-1.02, 2.96, 37.42], [-1.94, 4.55, 34.33], [-1.01, 2.96, 32.78], [-1.94, 4.54, 31.23], [-3.78, -1.82, 52.91], [-4.7, -0.23, 51.36], [-3.78, -1.82, 49.81], [-4.7, -0.23, 46.76], [-3.78, -1.82, 45.2], [-4.7, -0.23, 43.65], [-3.78, -1.82, 40.53], [-4.7, -0.22, 38.98], [-3.78, -1.81, 37.42], [-4.69, -0.22, 34.33], [-3.78, -1.82, 32.78], [-4.69, -0.22, 31.23], [-3.78, 1.37, 52.91], [-4.7, 2.96, 51.36], [-3.78, 1.37, 49.81], [-4.7, 2.96, 46.76], [-3.78, 1.37, 45.2], [-4.7, 2.96, 43.65], [-3.78, 1.37, 40.53], [-4.7, 2.96, 38.98], [-3.78, 1.37, 37.42], [-4.7, 2.96, 34.33], [-3.77, 1.37, 32.78], [-4.7, 2.96, 31.23]], "largest_force_eV_per_A": 0.02}, "run_times": ["structure search with the learned potential PET-MAD and D3 (84 atoms): 56 s on 16 vCPUs (AMD EPYC).", "r²SCAN+rVV10 potentials and edges of a bulk crystal in our DFT code, 2 runs (3 to 6 atoms): 5 to 11 s each on 16 vCPUs (Intel Xeon).", "HSE06 band edges of a bulk crystal in our DFT code, 2 runs (3 to 6 atoms): 6 to 8 s each on 16 vCPUs (AMD EPYC).", "r²SCAN+rVV10 relaxation of a slab in our DFT code, 3 runs (36 to 84 atoms): 24 to 387 s each on 16 vCPUs (Intel Xeon).", "r²SCAN+rVV10 single point of a slab in our DFT code, 3 runs (36 to 84 atoms): 20 to 162 s each on 16 vCPUs (Intel Xeon)."]}